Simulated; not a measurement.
{"series": "Pairs of Y on a site of La with a defect on a site of La in hexagonal La2O3, at the charge +1", "what_changes": "the partner", "about": "These values are gathered from the members' own records, and the series may have further members that aren't given here. A pair of members is compared in the methods that have both. The methods disagree on it if two put it in opposite orders, each by more than any stated margin, and it's otherwise too close to tell if one is within that margin. Signs are counted likewise. A percentage is null where the mean size is within the margin. Agreement between methods doesn't show that they're right.", "quantities": [{"quantity": "the relaxation volume with the Fermi level tied to the conduction band's edge, in Å³", "methods_and_checks": ["Plane-wave PAW DFT, from supercells' stresses, with each method on its own lattice. Against measurements, and as a share of their mean size, HSE06 missed the volumes of 12 dopants in Si, Ge, GaAs and diamond by 20% on average, the pressure shifts of 16 levels in Si, Ge, GaAs and InP by 19%, and the traceless dipoles of 6 defects in Si and diamond by 26%, with every clear sign right. Most of those levels' shifts are largely the band's own. No other host was checked, and so no oxide or nitride."], "members": [{"member": "Ge on a site of La", "HSE06": -3.8, "DD-r²SCAN": -5.7, "r²SCAN": -5.4}, {"member": "Hf on a site of La", "HSE06": -7.9, "DD-r²SCAN": -10.0, "r²SCAN": -9.6}, {"member": "Si on a site of La", "HSE06": -5.5, "DD-r²SCAN": -7.6, "r²SCAN": -7.4}, {"member": "Y on a site of La", "HSE06": -9.1, "DD-r²SCAN": -10.8, "r²SCAN": -11.1}, {"member": "Zr on a site of La", "HSE06": -7.8, "DD-r²SCAN": -9.7, "r²SCAN": -9.2}], "agreement": {"margin": 0.7, "all methods": {"on_each_member's_sign": {"agree": 5, "disagree": 0}, "on_each_pair's_order": {"agree": 9, "disagree": 0, "too_close_to_tell": 1}}, "DD-r²SCAN against HSE06": {"on_each_member's_sign": {"agree": 5, "disagree": 0}, "on_each_pair's_order": {"agree": 9, "disagree": 0, "too_close_to_tell": 1}, "mean_difference": -1.94, "mean_absolute_difference_as_percent_of_the_mean_size": 28.4, "mean_absolute_difference_in_changes_between_members_as_percent_of_their_mean_size": 7.7}, "r²SCAN against HSE06": {"on_each_member's_sign": {"agree": 5, "disagree": 0}, "on_each_pair's_order": {"agree": 9, "disagree": 0, "too_close_to_tell": 1}, "mean_difference": -1.72, "mean_absolute_difference_as_percent_of_the_mean_size": 25.2, "mean_absolute_difference_in_changes_between_members_as_percent_of_their_mean_size": 11.5}}}]}